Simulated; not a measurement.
{"reaction": "Ru(CH3)Cp(CO)2 + AlCl3 → RuCpCl(CO)2 + Al(CH3)Cl2", "what": "Exchange of ligands in the gas: CH3 on Ru changes places with Cl on the Al of AlCl3.", "abbreviations": {"Cp": "cyclopentadienyl, C5H5"}, "about": "One reaction of two uncharged molecules in the gas. The first is a precursor for atomic layer or chemical vapour deposition, a fragment of one or the product of its earlier exchanges, and the other a co-reactant, etchant, by-product or radical that it may meet. Such reactions run where doses overlap, and are only analogues of those on a surface. The reaction was listed by rule, so the same pair may react faster in another way, and its molecules may never have been made. Each is taken as a monomer, though some, such as BH3 and many of Al's, dimerise. Formulas show which atoms are joined, and no multiple bonds.", "method": {"program": "PySCF 2.15.1, in Gaussian basis sets with density fitting. Elements beyond Kr have scalar-relativistic core potentials, and lighter ones no relativity.", "search": "The learned potential OrbMol-v2 searched each molecule's shapes, conformers and spins. It sought the path from random guesses with the bonds half made, and by drawing the free molecules together, and followed each saddle down on both sides. Isomers of one complex are taken to interconvert freely.", "structures": "The lowest few forms of each molecule and the lowest path's saddles were relaxed in ωB97X-D3(BJ), in def2-TZVP with def2-SVP on C and H. So were that path's intermediates, and the reactants' complex and the deepest one where the potential binds them by over 34 kJ/mol, in one whole spin. That functional also gave the harmonic vibrations (by finite differences), the dipoles, the Mayer bond orders and the Hirshfeld charges, whose free atoms are spherical, spin-restricted Hartree–Fock ones.", "energies": "Single points on those structures in def2-TZVPD, with no counterpoise correction. ωB97M-V is the main method, and each molecule has the spin that is lowest in it. Open shells are unrestricted, and so is a singlet saddle, pair's complex or molecule with a partly filled d shell, where ωB97X-D3(BJ) finds that lower. Those states were tested for stability only in that functional, from which the others start. The d⁰ molecules of Cr, Ru and Os were tested too, unless a doubt says otherwise, but are taken as open shells only where all four functionals prefer that by 8 kJ/mol or more, since exact exchange favours it. Other singlet molecules are restricted and untested. r²SCAN has no exact exchange, and usually puts barriers too low. Spin–orbit coupling is left out, but for the levels of free O, OH and halogen atoms, which are from separate first-order PBE0 runs in our DFT code.", "thermal_terms": "Ideal gases at 1 bar, of rigid rotors with unscaled harmonic vibrations, each in one conformer. The entropy of modes under about 100 cm⁻¹ is damped by Grimme's formula. All the methods share these terms.", "rates": "Transition-state theory from the free reactants over each saddle, with Eckart's tunnelling. That is in series with their meeting, as hard spheres 5 Å across, and with the products' parting, by detailed balance with such a meeting (or for a single product, with its falling apart at kT/h). They're forward rates, in the limit of high pressure, with any complex in a steady state. An error of 10 kJ/mol changes one eightfold at 300 °C. The shared entropies' error can be tenfold too, and isn't in the spread."}, "known_errors": ["Against measurements on small molecules, ωB97M-V missed three of our five marks. Its reaction enthalpies are off by 7 kJ/mol on average (8%) in 27 cases with no transition metal, which passed, and by 20 (24%) in 14 with one, which missed. Its 16 rates of abstraction are off threefold on average, which passed. Its 12 other rates are off twentyfold, and their changes between like cases by 106%, which missed. The worst are its only two of transition metals: Ti(NMe2)4 with NH3 is ten million times too slow, for no known reason, and Fe(CO)4 with H2, which changes spin, 20,000 times too fast. Its 20 activation energies are off by 7 kJ/mol (42%), which missed. In that order CCSD(T), which lacks that Ti case, is off by 6%, 16%, elevenfold, eightfold and 21%. Four more cases have no calculated rate. Nearly all the rates are of silanes and germanes, and none is of Mo, W, Ru, Rh or Ir, nor of an exchange between centres, a silylation, an addition to an oxo or a transfer of O.", "In 47 random cases with a rate, most of them small, a separate search from other random starts gave one over ten times higher in 1 (2%), by 300,000 times, and over ten times lower in 2.", "DFT refines only the potential's lowest saddle for a stage, unless that fails. "], "molecules": {"Ru(CH3)Cp(CO)2": {"spin": "singlet", "reacting_bonds": ["Ru–C 2.12 Å, order 0.94"], "charges_e": ["Ru +0.33"], "dipole_D": 3.07, "symmetry_number": 1}, "AlCl3": {"spin": "singlet", "reacting_bonds": ["Al–Cl 2.07 Å, order 1.27"], "charges_e": ["Al +0.54"], "dipole_D": 0.0, "symmetry_number": 6}, "RuCpCl(CO)2": {"spin": "singlet", "reacting_bonds": ["Ru–Cl 2.37 Å, order 0.89"], "charges_e": ["Ru +0.33"], "dipole_D": 5.83, "symmetry_number": 1}, "Al(CH3)Cl2": {"spin": "singlet", "reacting_bonds": ["Al–C 1.93 Å, order 1.13"], "charges_e": ["Al +0.56"], "dipole_D": 2.13, "symmetry_number": 2}}, "reaction_enthalpy_at_298_K_kJ_mol": {"ωB97M-V": 34.3, "PW6B95-D3(BJ)": 36.6, "PBE0-D3(BJ)": 40.1, "r²SCAN-D4": 47.0, "range": "12.7 kJ/mol, 32% of their mean size", "signs": "agree"}, "of_which_zero_point_kJ_mol": -4.0, "reaction_entropy_at_298_K_J_mol_K": 22.6, "ωB97M-V_reaction_free_energy_at_1_bar_kJ_mol": {"100 °C": 26.3, "200 °C": 24.6, "300 °C": 23.0, "400 °C": 21.5}, "paths": [{"whole_spin": "singlet", "tries": 224, "path": "The lowest found. A lower one may exist.", "stages": [{"saddle_between": "the reactants' complex and the products' complex, by descents on the potential, whose saddle is like this one", "imaginary_mode_cm-1": "147i", "enthalpy_over_the_free_reactants_at_298_K_kJ_mol": {"ωB97M-V": 24.7, "PW6B95-D3(BJ)": 23.5, "PBE0-D3(BJ)": 36.1, "r²SCAN-D4": 43.6, "range": "20.1 kJ/mol, 63% of their mean size", "signs": "agree"}, "of_which_zero_point_kJ_mol": -1.4, "entropy_at_298_K_J_mol_K": -174.3, "parting": ["Ru–C 2.95 Å, order 0.14", "Al–Cl 2.19 Å, order 0.85"], "forming": ["Ru–Cl 3.12 Å, order 0.19", "Al–C 1.98 Å, order 0.94"], "charge_on_the_first_reactants_atoms_e": 0.47, "structure_Å": "Ru 0.00 0.00 0.00; C -2.51 -1.34 0.78; H -2.61 -0.52 1.51; H -1.61 -1.94 1.00; H -3.34 -2.04 1.02; C 1.38 0.24 -1.74; H 1.44 1.16 -2.32; C 2.07 -0.04 -0.50; H 2.83 0.58 -0.04; C 1.71 -1.39 -0.11; H 2.09 -1.91 0.77; C 0.73 -1.86 -1.00; H 0.19 -2.80 -0.96; C 0.53 -0.84 -2.02; H -0.20 -0.91 -2.83; C 0.01 -0.12 1.89; O 0.13 -0.22 3.02; C -0.35 1.89 0.08; O -0.44 3.02 0.10; Al -3.10 -1.01 -1.08; Cl -2.36 -2.59 -2.34; Cl -5.23 -0.90 -1.13; Cl -2.34 0.88 -1.87"}], "lowest_complexes_found": [{"what": "the products' complex", "enthalpy_over_the_free_reactants_at_298_K_kJ_mol": {"ωB97M-V": -78.9, "PW6B95-D3(BJ)": -74.8, "PBE0-D3(BJ)": -69.1, "r²SCAN-D4": -56.8, "range": "22.1 kJ/mol, 32% of their mean size", "signs": "agree"}, "entropy_at_298_K_J_mol_K": -164.7, "parting": ["Ru–C 4.50 Å, order 0.00", "Al–Cl 2.31 Å, order 0.61"], "forming": ["Ru–Cl 2.41 Å, order 0.67", "Al–C 1.95 Å, order 1.07"], "charge_on_the_first_reactants_atoms_e": 0.31}, {"what": "the reactants' complex", "enthalpy_over_the_free_reactants_at_298_K_kJ_mol": {"ωB97M-V": -62.7, "PW6B95-D3(BJ)": -65.0, "PBE0-D3(BJ)": -67.3, "r²SCAN-D4": -72.7, "range": "10.0 kJ/mol, 15% of their mean size", "signs": "agree"}, "entropy_at_298_K_J_mol_K": -167.1, "parting": ["Ru–C 2.13 Å, order 0.94", "Al–Cl 2.11 Å, order 1.11"], "forming": ["Ru–Cl 4.31 Å, order 0.00", "Al–C 4.21 Å, order 0.00"], "other_bonds_between_the_two": ["O–Al 1.97 Å, order 0.48"], "charge_on_the_first_reactants_atoms_e": 0.28}]}], "rates": {"°C": [100, 200, 300, 400], "log10_rate_constant_cm3_per_molecule_and_s": {"ωB97M-V": [-19.1, -18.3, -17.7, -17.3], "PW6B95-D3(BJ)": [-18.9, -18.2, -17.6, -17.2], "PBE0-D3(BJ)": [-20.7, -19.5, -18.8, -18.2], "r²SCAN-D4": [-21.7, -20.4, -19.5, -18.8], "range": [2.8, 2.2, 1.9, 1.6]}, "ωB97M-V_log10_chance_per_collision": [-9.5, -8.7, -8.2, -7.8], "ωB97M-V_limited_at_300_°C_by": "a saddle", "ωB97M-V_tunnelling_factor_at_the_highest_saddle": [1.0, 1.0, 1.0, 1.0]}, "run_times": ["search over shapes, conformers and spins, with the learned potential OrbMol-v2, 4 runs (4 to 19 atoms): 13 to 166 s each on 4 vCPUs (AMD EPYC).", "ωB97X-D3(BJ) relaxations and vibrations, and single points in four functionals, in PySCF, 2 runs (16 to 19 atoms): 2,860 to 3,258 s each on 8 vCPUs (AMD EPYC, Intel Xeon).", "ωB97X-D3(BJ) relaxations and vibrations, and single points in four functionals, in PySCF, 2 runs (4 to 7 atoms): 68 to 96 s each on 4 vCPUs (AMD EPYC).", "search for a reaction's path, with the learned potential OrbMol-v2, 2 runs (23 atoms): 822 to 1,487 s each on 16 vCPUs (AMD EPYC, Intel Xeon).", "ωB97X-D3(BJ) saddle search and vibrations, and single points in four functionals, in PySCF (23 atoms): 2,795 s on 16 vCPUs (AMD EPYC).", "ωB97X-D3(BJ) relaxation of a complex, its vibrations, and single points in four functionals, in PySCF, 2 runs (23 atoms): 5,476 to 5,640 s each on 16 vCPUs (AMD EPYC)."]}